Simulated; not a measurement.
{"subject": "Diffusion of N as an interstitial along the (113) twin boundary of TiSi2 (C54)", "series": ["Interstitials diffusing along the (113) twin boundary of TiSi2 (C54), in which the moving element changes", "Diffusion of N as an interstitial along grain boundaries of TiSi2 (C54), in which the boundary changes"], "method": "Plane-wave PAW r²SCAN in our DFT code, at a cutoff of 510 eV, with no spin–orbit coupling, zero-point energy, tunnelling or entropy. The periodic cell has 144 sites and one defect, 8.3 Å from its images. Its size is fixed, as are the atoms at its second boundary, 14.3 Å away. The perfect crystal's cell has 96 sites, and meshes that are about as dense. A learned potential proposed the defect's forms and the hops between them, some of several atoms at once, within about 4.5 Å of the boundary. An optimiser of ours then relaxed on r²SCAN's forces the forms that might be lowest, and the forms and saddles of the lowest routes, aiming at 0.03 eV/Å, on 5 k-points and with a Gaussian smearing of 0.25 eV. Those runs had no spin. Hops in which atoms pass from site to site in a ring round the cell, or that take an antisite about half its width from the rest of the defect, were left out. Each relaxed hop was traced from end to end, in steps that move no atom by more than about 1 Å, so a short one may have no points but its ends and its top. No frequencies were calculated. Each energy is a single point on 28 k-points, with a search for lower electronic states, extrapolated from a smearing of 0.15 eV. There the program solves a few k-points and interpolates to the rest, and the search's trials take a coarser mesh. The other methods are such single points on r²SCAN's deciding structures, on 28 k-points, scaled to their own volume of TiSi2: PBEsol (480 eV, lengths × 0.996) and RPBE (480 eV, lengths × 1.0114). Lengths, charges and moments are r²SCAN's. A route is a chain of hops that carries N on without end, at least partly along the named direction, and its migration barrier is its highest point over that defect's lowest form. Each migration barrier counts from the lowest state in its own cell, so where the boundary binds the mover it can have a higher one than the crystal and still carry more.", "known_errors": "In random cases without a gap, a second search, twice as hard and on another potential, changed the easiest direction's value by 0.03 eV on average (2% of the mean value), and by over 0.1 eV in 4 of 32, and the other direction's by 0.02 eV on average (1% of the mean value), and by over 0.1 eV in 3 of 32. In tests, mostly of metals' grain boundaries, a new search in a cell of about twice the area changed the easiest direction's value by 0.15 eV on average (8% of the mean value), and by over 0.1 eV in 7 of 12, and the other direction's by 0.13 eV on average (6% of the mean value), and by over 0.1 eV in 3 of 11. One ordered boundary or interface at 0 K isn't a real one, which is more disordered and has many routes.", "lab_check": "Too few measurements could be compared to pass or fail our migration barriers in conducting compounds. The mean error of r²SCAN was 1.56 eV for 3 loosely measured activation energies of guests in films of TiN (205% of their size, with all of ours too high). Such measurements disagree widely, and a film may have open gaps between its grains.", "clean_boundary": {"method": "r²SCAN", "crystal": "C54", "disorientation_deg": 68.98, "energy_J_m2": 1.369, "excess_volume_A": 0.21, "roomiest_hole_radius_A": 2.13, "roomiest_hole_radius_in_the_bulk_A": 1.74, "repeat_in_coincidence_cells": 1, "found_by": "A search of 7,218 trials on interatomic potentials, ranked by the learned PET-MAD, varied the grains' slide, the boundary's number of atoms and its repeat, at the crystal's composition. r²SCAN relaxed the lowest candidates, and this is the lowest of those that ended soundly, or the simplest that ties with it. Another form lies within 3% of its energy."}, "in_the_perfect_crystal": [{"defect": "N as an interstitial", "searched": {"PET-MAD": {"starts": 41, "forms": 6, "paths": 241}, "r²SCAN": {"forms": 4, "paths": 4, "further_tops_looked_at": 47}}, "forms": [{"form": "A", "N": {"neighbours_A": {"Si": [1.74, 1.74], "Ti": [1.88]}, "next_atom_beyond_those_A": 2.3, "Voronoi_volume_A3": 9.1, "Bader_charge_e": -2.22}, "over_the_lowest_form_eV": {"r²SCAN": 0.0}}, {"form": "B", "N": {"neighbours_A": {"Si": [1.81, 1.84, 1.91], "Ti": [1.89]}, "next_atom_beyond_those_A": 2.32, "Voronoi_volume_A3": 8.7, "Bader_charge_e": -2.31}, "over_the_lowest_form_eV": {"r²SCAN": 0.62}}, {"form": "C", "N": {"neighbours_A": {"Si": [1.76, 1.84], "Ti": [1.87, 2.02]}, "next_atom_beyond_those_A": 2.55, "Voronoi_volume_A3": 9.0, "Bader_charge_e": -2.11}, "over_the_lowest_form_eV": {"r²SCAN": 0.73}}], "main_hops": [{"hop": 1, "between_forms": ["B", "C"], "atoms_that_move_A": [["N", 0.44]], "N_at_the_top": {"neighbours_A": {"Si": [1.76, 1.84], "Ti": [1.87, 2.02]}, "next_atom_beyond_those_A": 2.55, "Voronoi_volume_A3": 9.0, "Bader_charge_e": -2.11}, "top": "Its higher end, as no barrier was found between the two.", "top_over_its_two_ends_eV": {"r²SCAN": [0.11, 0.0]}, "top_over_the_lowest_form_eV": {"r²SCAN": 0.73}}, {"hop": 2, "between_forms": ["B", "B"], "atoms_that_move_A": [["N", 2.49]], "N_at_the_top": {"neighbours_A": {"Si": [1.69, 1.71]}, "next_atom_beyond_those_A": 2.15, "Voronoi_volume_A3": 9.5, "Bader_charge_e": -2.22}, "top_over_its_two_ends_eV": {"r²SCAN": [0.28, 0.28]}, "top_over_the_lowest_form_eV": {"r²SCAN": 0.91}}, {"hop": 3, "between_forms": ["B", "C"], "atoms_that_move_A": [["N", 1.72]], "N_at_the_top": {"neighbours_A": {"Si": [1.71, 1.96], "Ti": [1.84]}, "next_atom_beyond_those_A": 2.33, "Voronoi_volume_A3": 9.3, "Bader_charge_e": -2.02}, "top_over_its_two_ends_eV": {"r²SCAN": [0.31, 0.2]}, "top_over_the_lowest_form_eV": {"r²SCAN": 0.93}}], "lowest_route_in_any_direction": {"hops_in_a_repeat": 6, "repeat_A": 5.92, "highest_hop": 3, "migration_barrier_eV": {"r²SCAN": 0.93, "PBEsol": 0.81, "RPBE": 0.82}}}], "at_the_boundary": [{"defect": "N as an interstitial", "searched": {"PET-MAD": {"starts": 224, "forms": 111, "paths": 775}, "r²SCAN": {"forms": 12, "paths": 11, "further_tops_looked_at": 22}}, "forms": [{"form": "A", "N": {"height_A": 0.42, "neighbours_A": {"Si": [1.82, 1.97], "Ti": [1.99, 2.06, 2.32]}, "next_atom_beyond_those_A": 2.83, "Voronoi_volume_A3": 9.6, "Bader_charge_e": -2.07}, "over_the_lowest_form_eV": {"r²SCAN": 0.0}}, {"form": "B", "N": {"height_A": 0.39, "neighbours_A": {"Si": [1.8, 2.02], "Ti": [1.96, 2.14, 2.29]}, "next_atom_beyond_those_A": 2.78, "Voronoi_volume_A3": 10.1, "Bader_charge_e": -2.02}, "over_the_lowest_form_eV": {"r²SCAN": 0.49}}, {"form": "C", "N": {"height_A": 0.1, "neighbours_A": {"Si": [1.74, 1.75]}, "next_atom_beyond_those_A": 2.04, "Voronoi_volume_A3": 10.4, "Bader_charge_e": -2.22}, "atoms_between_sites": ["N", "Si"], "host_atoms_well_off_their_sites": 1, "over_the_lowest_form_eV": {"r²SCAN": 0.7}}, {"form": "D", "N": {"height_A": 0.16, "neighbours_A": {"Si": [1.74, 1.75]}, "next_atom_beyond_those_A": 2.08, "Voronoi_volume_A3": 10.3, "Bader_charge_e": -2.24}, "atoms_between_sites": ["N", "Si", "Si"], "host_atoms_well_off_their_sites": 2, "over_the_lowest_form_eV": {"r²SCAN": 1.03}}, {"form": "E", "N": {"height_A": 0.46, "neighbours_A": {"Si": [1.75, 1.86, 1.87], "Ti": [2.21, 2.3]}, "next_atom_beyond_those_A": 2.93, "Voronoi_volume_A3": 9.4, "Bader_charge_e": -2.34}, "over_the_lowest_form_eV": {"r²SCAN": 1.04}}, {"form": "F", "N": {"height_A": 1.01, "neighbours_A": {"Si": [1.77, 1.83, 1.87], "Ti": [2.09]}, "next_atom_beyond_those_A": 2.77, "Voronoi_volume_A3": 9.9, "Bader_charge_e": -2.33}, "atoms_between_sites": ["N", "Si"], "host_atoms_well_off_their_sites": 1, "over_the_lowest_form_eV": {"r²SCAN": 1.53}}, {"form": "G", "N": {"height_A": 0.28, "neighbours_A": {"Si": [1.76, 1.89, 1.94], "Ti": [2.04]}, "next_atom_beyond_those_A": 2.72, "Voronoi_volume_A3": 9.8, "Bader_charge_e": -2.24}, "over_the_lowest_form_eV": {"r²SCAN": 1.7}}], "main_hops": [{"hop": 1, "between_forms": ["C", "D"], "atoms_that_move_A": [["Si", 1.41]], "Si_at_the_top": {"height_A": 0.88, "neighbours_A": {"N": [1.7]}, "next_atom_beyond_those_A": 2.29, "Voronoi_volume_A3": 11.6, "Bader_charge_e": 0.4}, "top_over_its_two_ends_eV": {"r²SCAN": [0.45, 0.13]}, "top_over_the_lowest_form_eV": {"r²SCAN": 1.16}}, {"hop": 2, "between_forms": ["G", "E"], "atoms_that_move_A": [["Si", 0.87]], "Si_at_the_top": {"height_A": 0.42, "neighbours_A": {"Si": [2.47, 2.54, 2.6, 2.85, 2.94], "Ti": [2.5, 2.51, 2.54, 2.79], "N": [2.94]}, "next_atom_beyond_those_A": 3.12, "Voronoi_volume_A3": 14.2, "Bader_charge_e": -0.63}, "top": "Its higher end, as no barrier was found between the two.", "top_over_its_two_ends_eV": {"r²SCAN": [0.0, 0.66]}, "top_over_the_lowest_form_eV": {"r²SCAN": 1.7}}, {"hop": 3, "between_forms": ["B", "C"], "atoms_that_move_A": [["N", 2.04], ["Si", 0.87]], "N_at_the_top": {"height_A": 0.39, "neighbours_A": {"Ti": [1.94, 2.17, 2.27], "Si": [1.95, 2.12, 2.4]}, "next_atom_beyond_those_A": 2.76, "Voronoi_volume_A3": 9.9, "Bader_charge_e": -1.79}, "top_over_its_two_ends_eV": {"r²SCAN": [1.27, 1.06]}, "top_over_the_lowest_form_eV": {"r²SCAN": 1.76}}, {"hop": 4, "between_forms": ["C", "F"], "atoms_that_move_A": [["N", 3.1]], "N_at_the_top": {"height_A": 0.52, "neighbours_A": {"Si": [1.8, 1.96], "Ti": [1.89]}, "next_atom_beyond_those_A": 2.18, "Voronoi_volume_A3": 9.5, "Bader_charge_e": -2.05}, "top_over_its_two_ends_eV": {"r²SCAN": [1.29, 0.47]}, "top_over_the_lowest_form_eV": {"r²SCAN": 2.0}}, {"hop": 5, "between_forms": ["F", "D"], "atoms_that_move_A": [["N", 2.52], ["Si", 1.0], ["Si", 0.8]], "N_at_the_top": {"height_A": 0.38, "neighbours_A": {"Si": [1.79, 1.97], "Ti": [1.9]}, "next_atom_beyond_those_A": 2.22, "Voronoi_volume_A3": 9.8, "Bader_charge_e": -2.04}, "top_over_its_two_ends_eV": {"r²SCAN": [0.52, 1.02]}, "top_over_the_lowest_form_eV": {"r²SCAN": 2.05}}, {"hop": 6, "between_forms": ["G", "F"], "atoms_that_move_A": [["N", 1.43]], "N_at_the_top": {"height_A": 0.26, "neighbours_A": {"Si": [1.73, 1.84], "Ti": [1.88]}, "next_atom_beyond_those_A": 2.55, "Voronoi_volume_A3": 10.5, "Bader_charge_e": -2.01}, "top_over_its_two_ends_eV": {"r²SCAN": [0.36, 0.53]}, "top_over_the_lowest_form_eV": {"r²SCAN": 2.06}}], "lowest_route_along_[1-10]": {"hops_in_a_repeat": 3, "repeat_A": {"[1-10]": 4.76, "normal to [1-10]": 0.0}, "highest_hop": 5, "migration_barrier_eV": {"r²SCAN": 2.05, "PBEsol": 2.02, "RPBE": 1.86}}, "lowest_route_along_the_normal_to_[1-10]": {"hops_in_a_repeat": 6, "repeat_A": {"[1-10]": 1.16, "normal to [1-10]": 7.52}, "highest_hop": 6, "migration_barrier_eV": {"r²SCAN": 2.06, "PBEsol": 2.15, "RPBE": 1.9}}}], "result": {"in the perfect crystal": {"migration_barrier_eV": {"r²SCAN": 0.93, "PBEsol": 0.81, "RPBE": 0.82}}, "along [1-10]": {"migration_barrier_eV": {"r²SCAN": 2.05, "PBEsol": 2.02, "RPBE": 1.86}}, "along the normal to [1-10]": {"migration_barrier_eV": {"r²SCAN": 2.06, "PBEsol": 2.15, "RPBE": 1.9}}, "segregation_energy_eV_negative_if_bound": {"r²SCAN": -1.84, "PBEsol": -1.98, "RPBE": -1.74}, "easiest_top_over_the_lowest_state_in_the_perfect_crystal_eV": {"r²SCAN": 0.21, "PBEsol": 0.04, "RPBE": 0.12}, "easiest_direction_less_the_perfect_crystal_eV": {"r²SCAN": 1.12, "PBEsol": 1.21, "RPBE": 1.04}, "agreement": "The methods agree on the sign. In r²SCAN, PBEsol and RPBE the migration barrier is higher along the boundary. They span 0.17 eV, or 14% of the largest.", "with_the_segregation_energy_counted": {"about": "That difference plus the segregation energy is the change in the activation energy of the flux that this defect carries, while it's dilute and in equilibrium with the perfect crystal. A strongly bound one soon fills its sites, and then gains less. Another defect may carry more.", "easiest_direction_less_the_perfect_crystal_eV": {"r²SCAN": -0.72, "PBEsol": -0.77, "RPBE": -0.7}, "agreement": "The methods agree on the sign. In r²SCAN, PBEsol and RPBE that flux has a lower activation energy along the boundary. They span 0.07 eV, or 9% of the largest."}, "second_code": "On the same structures and the relaxations' k-points, r²SCAN gives the easiest route a migration barrier of 2.04 eV in our DFT code and 2.03 eV in VASP, 0% apart.", "log10_rates": {"about": "The common logarithm of (kT/h) exp(−E/kT), per second, with that migration barrier as E. The prefactor is assumed, and entropies and correlation are left out, so it may be off by a few powers of ten. It's for a defect that is already there.", "at_100_C": {"easiest direction": {"r²SCAN": -14.8, "PBEsol": -14.4, "RPBE": -12.2, "spread": 2.6}, "perfect crystal": {"r²SCAN": 0.3, "PBEsol": 2.0, "RPBE": 1.8, "spread": 1.7}}, "at_400_C": {"easiest direction": {"r²SCAN": -2.2, "PBEsol": -2.0, "RPBE": -0.8, "spread": 1.4}, "perfect crystal": {"r²SCAN": 6.2, "PBEsol": 7.1, "RPBE": 7.0, "spread": 0.9}}}}, "structures": {"of": "N as an interstitial, at the boundary, relaxed in r²SCAN", "cell_A": [[9.5151, 0.0, 0.0], [3.6002, 7.5218, 0.0], [0.0, 0.0, 28.5201]], "boundary_at_z_A": 14.26, "symbols": "Si Si Si Ti Ti Si Si Ti Si Ti Si Si Si Ti Ti Si Si Ti Si Ti Si Si Si Si Ti Ti Si Si Si Si Ti Ti Si Si Si Si Ti Ti Si Si Si Si Ti Ti Si Si Si Si Ti Si Ti Si Si Si Ti Ti Si Si Si Si Ti Ti Si Si Si Si Ti Ti Si Si Si Si Ti Ti Si Si Si Si Ti Ti Si Si Si Si Si Si Ti Ti Si Si Si Si Ti Ti Si Si Si Si Ti Ti Si Si Si Si Ti Ti Si Si Si Si Ti Si Ti Si Si Si Ti Ti Si Si Si Si Ti Ti Si Si Si Si Ti Ti Si Si Si Si Ti Ti Si Si Si Si Ti Ti Si Si N", "lowest_form_A": [[0.09, 6.03, 0.62], [2.33, 2.71, 0.8], [2.41, 7.12, 0.99], [-0.02, 3.61, 1.32], [1.09, 0.76, 1.96], [1.09, 3.11, 26.73], [-0.12, 5.99, 26.88], [3.6, 1.86, 27.32], [1.19, 0.91, 28.02], [2.4, 4.92, 28.02], [4.85, 6.03, 0.62], [7.09, 2.71, 0.8], [7.17, 7.12, 0.99], [4.74, 3.61, 1.32], [5.85, 0.76, 1.96], [5.85, 3.11, 26.73], [4.64, 5.99, 26.88], [8.36, 1.86, 27.32], [5.94, 0.91, 28.02], [7.16, 4.92, 28.02], [2.35, 4.87, 2.13], [3.52, 1.89, 2.76], [0.03, 5.92, 3.01], [1.17, 3.07, 3.51], [2.38, 7.05, 3.67], [3.53, 4.16, 4.3], [1.12, 0.72, 4.49], [1.17, 5.32, 5.12], [3.57, 1.81, 5.26], [3.59, 6.42, 5.84], [1.17, 2.95, 6.04], [2.35, 0.05, 6.62], [3.53, 4.11, 6.84], [-0.06, 1.19, 7.41], [1.22, 5.21, 7.61], [2.4, 2.31, 8.17], [3.56, 6.36, 8.38], [-0.01, 3.45, 8.98], [2.32, -0.0, 9.16], [2.34, 4.61, 9.8], [0.02, 1.08, 9.93], [0.04, 5.71, 10.48], [2.36, 2.26, 10.71], [2.4, 6.83, 11.3], [-0.03, 3.44, 11.55], [1.18, 0.47, 12.1], [2.51, 4.42, 12.44], [3.73, 1.52, 12.62], [-0.05, 5.66, 13.06], [2.39, 6.67, 13.74], [1.19, 2.62, 13.74], [3.56, 1.52, 14.88], [1.37, 4.79, 15.03], [1.17, 0.39, 15.23], [3.64, 3.87, 15.66], [2.51, 6.77, 16.2], [1.26, 2.65, 16.4], [0.19, 5.59, 17.13], [3.56, 1.61, 17.3], [2.43, 4.46, 17.8], [1.22, 0.47, 17.93], [0.08, 3.35, 18.58], [2.48, 6.81, 18.76], [2.43, 2.2, 19.41], [0.02, 5.7, 19.58], [0.01, 1.09, 20.11], [2.43, 4.57, 20.33], [1.26, 7.47, 20.91], [0.07, 3.4, 21.13], [3.66, 6.32, 21.7], [2.38, 2.31, 21.9], [1.2, 5.21, 22.45], [0.03, 1.15, 22.66], [3.6, 4.07, 23.26], [1.28, 7.52, 23.45], [1.25, 2.9, 24.08], [3.58, 6.43, 24.21], [3.56, 1.8, 24.79], [1.25, 5.25, 24.98], [1.2, 0.7, 25.59], [3.62, 4.06, 25.83], [2.4, 7.06, 26.38], [7.1, 4.87, 2.13], [8.28, 1.89, 2.76], [4.79, 5.92, 3.01], [5.93, 3.07, 3.5], [7.14, 7.05, 3.66], [8.29, 4.16, 4.3], [5.88, 0.72, 4.49], [5.93, 5.32, 5.12], [8.33, 1.81, 5.26], [8.35, 6.42, 5.83], [5.93, 2.95, 6.04], [7.1, 0.05, 6.62], [8.29, 4.11, 6.84], [4.7, 1.2, 7.41], [5.97, 5.21, 7.61], [7.15, 2.31, 8.16], [8.32, 6.37, 8.37], [4.75, 3.45, 8.99], [7.08, 0.0, 9.16], [7.1, 4.61, 9.78], [4.78, 1.08, 9.92], [4.79, 5.72, 10.51], [7.12, 2.26, 10.68], [7.14, 6.82, 11.28], [4.74, 3.46, 11.57], [5.97, 0.47, 12.05], [7.21, 4.4, 12.35], [8.44, 1.53, 12.61], [4.75, 5.65, 13.06], [7.0, 6.74, 13.72], [5.96, 2.56, 13.77], [8.33, 1.58, 14.88], [5.93, 4.78, 15.09], [5.93, 0.27, 15.26], [8.41, 4.09, 15.54], [7.26, 6.75, 16.27], [6.02, 2.65, 16.42], [4.82, 5.62, 17.06], [8.32, 1.58, 17.29], [7.2, 4.45, 17.77], [5.98, 0.46, 17.94], [4.83, 3.36, 18.58], [7.24, 6.8, 18.8], [7.19, 2.2, 19.4], [4.8, 5.71, 19.56], [4.77, 1.09, 20.12], [7.19, 4.56, 20.32], [6.01, 7.47, 20.92], [4.83, 3.4, 21.12], [8.41, 6.32, 21.71], [7.14, 2.31, 21.9], [5.96, 5.21, 22.45], [4.79, 1.15, 22.66], [8.36, 4.07, 23.27], [6.04, 7.51, 23.45], [6.0, 2.9, 24.08], [8.34, 6.43, 24.22], [8.31, 1.8, 24.78], [6.0, 5.25, 24.98], [5.96, 0.7, 25.59], [8.37, 4.06, 25.83], [7.15, 7.06, 26.38], [-1.05, 6.24, 14.68]], "top_of_the_easiest_route_A": [[0.09, 6.03, 0.62], [2.33, 2.71, 0.8], [2.41, 7.12, 0.99], [-0.02, 3.61, 1.32], [1.09, 0.76, 1.96], [1.09, 3.11, 26.73], [-0.12, 5.99, 26.88], [3.6, 1.86, 27.32], [1.19, 0.91, 28.02], [2.4, 4.92, 28.02], [4.85, 6.03, 0.62], [7.09, 2.71, 0.8], [7.17, 7.12, 0.99], [4.74, 3.61, 1.32], [5.85, 0.76, 1.96], [5.85, 3.11, 26.73], [4.64, 5.99, 26.88], [8.36, 1.86, 27.32], [5.94, 0.91, 28.02], [7.16, 4.92, 28.02], [2.34, 4.87, 2.13], [3.52, 1.9, 2.76], [0.02, 5.93, 3.01], [1.16, 3.08, 3.51], [2.36, 7.06, 3.66], [3.51, 4.17, 4.31], [1.1, 0.72, 4.49], [1.14, 5.33, 5.12], [3.54, 1.82, 5.27], [3.56, 6.44, 5.84], [1.14, 2.96, 6.05], [2.31, 0.07, 6.63], [3.49, 4.13, 6.85], [-0.1, 1.21, 7.41], [1.17, 5.23, 7.61], [2.35, 2.33, 8.19], [3.52, 6.39, 8.38], [-0.06, 3.48, 8.97], [2.27, 0.02, 9.18], [2.29, 4.64, 9.8], [-0.04, 1.12, 9.92], [-0.02, 5.75, 10.5], [2.31, 2.29, 10.72], [2.33, 6.86, 11.29], [-0.14, 3.5, 11.48], [1.1, 0.49, 12.05], [2.4, 4.49, 12.38], [3.76, 1.49, 12.62], [-0.1, 5.69, 13.06], [2.28, 6.7, 13.73], [0.99, 2.78, 13.68], [4.03, 1.3, 14.96], [1.28, 4.89, 15.07], [1.45, 0.31, 15.26], [3.62, 3.75, 15.58], [2.66, 6.76, 16.21], [1.31, 2.67, 16.43], [0.19, 5.58, 17.09], [3.67, 1.53, 17.32], [2.52, 4.43, 17.78], [1.3, 0.44, 17.9], [0.13, 3.34, 18.61], [2.54, 6.77, 18.77], [2.5, 2.17, 19.4], [0.09, 5.68, 19.58], [0.08, 1.06, 20.11], [2.48, 4.54, 20.33], [1.31, 7.45, 20.91], [0.12, 3.38, 21.14], [3.71, 6.3, 21.7], [2.42, 2.28, 21.9], [1.25, 5.19, 22.45], [0.07, 1.13, 22.66], [3.64, 4.05, 23.27], [1.31, 7.5, 23.46], [1.28, 2.89, 24.08], [3.6, 6.42, 24.22], [3.58, 1.79, 24.79], [1.26, 5.24, 24.99], [1.22, 0.69, 25.59], [3.63, 4.05, 25.84], [2.41, 7.06, 26.38], [7.1, 4.87, 2.13], [8.28, 1.9, 2.76], [4.77, 5.93, 3.01], [5.91, 3.08, 3.51], [7.12, 7.06, 3.66], [8.27, 4.17, 4.3], [5.85, 0.73, 4.49], [5.9, 5.33, 5.12], [8.3, 1.82, 5.26], [8.32, 6.44, 5.84], [5.89, 2.97, 6.04], [7.07, 0.07, 6.62], [8.24, 4.14, 6.83], [4.66, 1.22, 7.42], [5.92, 5.23, 7.61], [7.11, 2.33, 8.16], [8.27, 6.39, 8.38], [4.7, 3.48, 9.01], [7.02, 0.02, 9.15], [7.04, 4.64, 9.79], [4.71, 1.11, 9.93], [4.74, 5.74, 10.53], [7.04, 2.28, 10.68], [7.08, 6.84, 11.33], [4.66, 3.5, 11.6], [5.92, 0.45, 12.02], [7.14, 4.43, 12.41], [8.36, 1.54, 12.6], [4.66, 5.72, 13.1], [7.0, 6.62, 13.79], [5.95, 2.56, 13.76], [8.34, 1.5, 14.89], [6.04, 4.76, 15.04], [6.17, 0.23, 15.37], [8.44, 3.87, 15.68], [7.42, 6.67, 16.25], [6.11, 2.59, 16.43], [4.91, 5.55, 17.03], [8.39, 1.57, 17.31], [7.25, 4.43, 17.82], [6.07, 0.43, 18.0], [4.9, 3.33, 18.6], [7.3, 6.78, 18.8], [7.26, 2.18, 19.43], [4.86, 5.68, 19.55], [4.82, 1.07, 20.14], [7.24, 4.54, 20.35], [6.07, 7.45, 20.92], [4.88, 3.39, 21.14], [8.46, 6.31, 21.72], [7.18, 2.28, 21.91], [6.0, 5.19, 22.46], [4.82, 1.14, 22.68], [8.4, 4.06, 23.27], [6.06, 7.5, 23.46], [6.03, 2.9, 24.08], [8.36, 6.42, 24.22], [8.34, 1.79, 24.78], [6.02, 5.24, 24.99], [5.98, 0.69, 25.59], [8.38, 4.05, 25.84], [7.16, 7.06, 26.38], [2.38, 1.92, 14.64]]}, "run_times": ["search for forms and paths on the learned potential PET-MAD (145 atoms): 5,686 s on 16 vCPUs (AMD EPYC).", "r²SCAN relaxations of forms, paths and saddles in our DFT code, 56 runs (97 to 145 atoms): 70 to 6,259 s each on 8 vCPUs (AMD EPYC, AMD EPYC 9755, Intel Xeon).", "search for forms and paths on the learned potential PET-MAD, 25 runs (97 to 145 atoms): 2 to 2,611 s each on 8 vCPUs (AMD EPYC, Intel Xeon).", "r²SCAN single point, with a search for lower electronic states, in our DFT code, 12 runs (145 atoms): 37 to 58 s each on one H100.", "PBEsol stresses of the perfect crystal, for its lattice, in our DFT code (6 atoms): 76 s on 16 vCPUs (AMD EPYC).", "PBEsol single point, with a search for lower electronic states, in our DFT code, 5 runs (144 to 145 atoms): 24 to 28 s each on one H100.", "RPBE stresses of the perfect crystal, for its lattice, in our DFT code (6 atoms): 59 s on 16 vCPUs (AMD EPYC).", "RPBE single point, with a search for lower electronic states, in our DFT code, 5 runs (144 to 145 atoms): 22 to 33 s each on one H100.", "r²SCAN single point, with a search for lower electronic states, in our DFT code (144 atoms): 801 s on 16 vCPUs (Intel Xeon).", "r²SCAN single point, with a search for lower electronic states, in our DFT code, 7 runs (96 to 97 atoms): 402 to 1,442 s each on 8 vCPUs (AMD EPYC, Intel Xeon).", "PBEsol single point, with a search for lower electronic states, in our DFT code, 4 runs (96 to 97 atoms): 216 to 330 s each on 8 vCPUs (AMD EPYC, AMD EPYC 9755, Intel Xeon).", "RPBE single point, with a search for lower electronic states, in our DFT code, 4 runs (96 to 97 atoms): 206 to 350 s each on 8 vCPUs (AMD EPYC, Intel Xeon)."]}